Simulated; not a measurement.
{"formula": "Mn5ON4", "space_group": "Immm", "property": "altermagnetism and spin splitting", "method": {"name": "r²SCAN", "program": "dft", "known_error": "Its classing of a given order agreed with a second analysis for all 137 antiferromagnets in our tests, so it is as sure as the calculated order and structure."}, "notes": ["The remaining notes are on the crystal's structure and ground state.", "r²SCAN can give a metal moments that are too large, or that the real one lacks, and can choose the wrong order.", "r²SCAN's large moments on Mn made several metals' volumes over 5% too large in our tests."], "caution": "The crystal's structure or ground state is in some doubt; see the notes after the results.", "structure": {"cell": {"a": 2.98, "b": 4.256, "c": 14.968}, "sites": [["Mn", "2a", 0, 0, 0], ["Mn", "4i", 0, 0, 0.199], ["Mn", "4i", 0, 0, 0.3925], ["O", "2d", 0.5, 0, 0.5], ["N", "4j", 0.5, 0, 0.1016], ["N", "4j", 0.5, 0, 0.2968]], "relaxed_in": "r²SCAN", "starting_structure": "a guess, made by putting other elements into another crystal's structure, and relaxing or resizing it with learned potentials"}, "values": {"is_altermagnet": false, "largest_spin_moment_within_a_sphere_μB": 3.68}, "ground_state": {"method": "r²SCAN", "program": "dft", "energy_above_hull_meV_per_atom": 25, "magnetic_order": "antiferromagnetic"}, "notes_on_the_results": {"notes": ["In the calculated order, spins are opposed in all of the Mn2–Mn3 pairs at 2.90 Å and in half at 2.94 Å. An element's sites are numbered as they come in the structure. The real crystal's pattern can be another.", "It isn't an altermagnet, since a translation takes one spin's atoms to the other's, which makes the two spins' bands the same at every k-point. None of the orders that were searched is one.", "The remaining notes are on the crystal's structure and ground state.", "In its magnetic order, a distortion strains the crystal by up to 0.6% and shifts atoms by up to 0.02 Å, which is averaged out in the structure that is given."]}}